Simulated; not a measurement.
{"series": "Thermal ALD from Ru(chd)(CO)3 and NH3", "what_changes": "the film or its face", "about": "These values are gathered from the members' own records, and the series may have further members that aren't given here. A pair of members is compared in the methods that have both. The methods disagree on it if two put it in opposite orders, each by more than any stated margin, and it's otherwise too close to tell if one is within that margin. Signs are counted likewise. A percentage is null where the mean size is within the margin. Agreement between methods doesn't show that they're right.", "quantities": [{"quantity": "the lowest temperature at which the film grows, limited or not, in K", "methods_and_checks": ["Our own mean-field simulations of thermal ALD on one face of the film, every 25 °C from 50 to 650 °C, with rate constants from plane-wave DFT: rev-vdW-DF2's structures and vibrations, and each functional's single points. Doses are 10 Pa of the precursor for 2 s and 100 Pa of each co-reactant for 10 s. optB88-vdW is close kin to rev-vdW-DF2, and RPBE has no dispersion, which can give a molecule a false barrier to landing. The model has only the film's own surface and buries free carbon only where a quantity says so, so it can miss the decomposition that ends a real window. It assumes that by-products never return, so that an uphill cycle can run, that a dose of Si or B limits itself, and that just one layer of a compound film can react in a cycle, and mixes freely. It also assumes that H and a co-reactant's own species don't crowd the precursor's, though in DFT's layers they do. Many windows rest on that, so a note gives rev-vdW-DF2's value with shared crowding where it differs. Each cycle has its own list of steps, whose choice can change a carbon-bearing precursor's growth hundreds of times, and decide whether there is any. A full layer can jam, since a step's products need their whole size in it, which can give a false lack of growth. Growth can be very sensitive to those sizes: making one residue 7% smaller cut one cycle's a hundredfold, and giving fragments that differ only in H their own sizes, in place of one, moved some onsets by over 200 K, in several functionals alike. Growth counts as the film's where it's near its composition, the precursor doesn't go on depositing with its residues, and no one foreign solid stays favoured, with over one atom a nm² of its foreign elements on the face, through all the doses (in unlimited growth, the precursor's) of the last cycle, or of most of the last ones where they swing. One usually is after some dose, so a real film may be impure. Growth doesn't count as self-limited where a longer dose of the precursor, or of a co-reactant with Al or Zn, was found to raise the deposit steeply, to several layers. All four functionals put every checked deposition from a halide, a carbonyl or RuO4 too far uphill, by about half of its enthalpy's mean size, so a lack of growth, or etching, may be false even where they agree. This model missed our pass mark against published processes (70% of each outcome right, and temperatures within 50 K, better than guessing their median and 75% in order). So did an earlier version, whose cases guided its changes. It ran at its own doses, on flat faces, and is fitted to no case, but wasn't built blind to any. Growth counted, self-limited or not, at any temperature that the paper tried, unless one foreign solid stayed favoured. The figures are rev-vdW-DF2's. Its new cases are too few for a pass. Of 6 processes that grew the metal, it grew it in 3, but all of those are just old cases with one more dose. In 6 that grew an oxide or a nitride, it grew no metal, but nothing else either. For 7 precursors, its temperatures of decomposition were a mean 219 K from the published ones (42% of the absolute temperature; +162 K with its sign), or 120 K (23%; +40 K) if their carbon can become graphite, against 85 K for guessing their median. Many of the published ones are only upper bounds, and one is disputed. On the old cases, which are no test of the changes, it grew the metal in 19 of the 24 that did (RPBE in 4, and rev-vdW-DF2 in 2 if every adsorbate crowds every other), and wrongly in 3 of the 11 that didn't. It was off by 78 K (16%; +58 K) in 18 lowest reported temperatures of growth, against 47 K for guessing, and by 267 K (50%; +255 K) in 8 of decomposition, or 126 K (24%; +37 K) with graphite, against 86 K. Temperatures outside 50 to 650 °C count as those ends, and without graphite 9 of the 15 precursors didn't decompose below 650 °C. Most of the processes that grew the metal burn the ligands of Ru, Rh or Ir, and none confirms the model's growth from a chloride, or of a silicide or an aluminide. The model also missed our pass mark on published processes for Co, Cu, Ni, Pt, W and four nitrides, with no silicide or aluminide among them. They were listed beforehand, but the model was then changed after runs on closely related cycles, and a few weren't calculated. In rev-vdW-DF2 it grew the metal in 13 of 15 that did (7 if every adsorbate crowds every other, and 4 in RPBE), though two of those were only a Cu precursor's own decomposition. The count stayed at 13 until more of nitrogen's steps were added, which made it 14, but that came after these results had been seen, so the gain is no test. It grew the metal in just 2 of 12 more that had been set aside as poorer tests. It grew a conducting nitride in 2 of 10 that did, and only from 450 °C. Of 28 that gave an oxide, another nitride or nothing, it wrongly grew the conductor in 11 (4 with that crowding), and nothing in 14. With O₂ or O₃ as the only co-reactant, all 12 processes of Co, Cu, Ni and W really gave oxides, but it gave the metal in 7. It was off by a mean 122 K (23% of the absolute temperature; +89 K with its sign) in 11 lowest reported temperatures of growth, most of all on the nitrides, against 79 K for guessing their median. In 11 temperatures of decomposition, many only bounds and none on Cu or Ni, it was off by 264 K (51%; +264 K), or 135 K (26%; +84 K) with graphite, against 66 K. Those figures count as 650 °C the 2 that didn't grow below that, and the 7 that didn't decompose (1 with graphite)."], "members": [{"member": "Ru(0001)", "note": "None up to 923 K in rev-vdW-DF2 and r²SCAN+rVV10. With shared crowding, 423 K. How much of it would form wasn't calculated. The precursor's carbon has no sink in the model's main runs, so any that stays shuts the face, and limits the growth by assumption. A lack of deposition by the precursor alone, or a window's upper end, is therefore no sign that it's stable. In the other limit, if its carbon can also become graphite with no barrier, which may be too easy, the precursor alone first goes on depositing at 100 °C in rev-vdW-DF2. Only bare C atoms and chains become graphite, so any other fragments can jam the face, and delay that by over 100 K.", "optB88-vdW": 348.0}, {"member": "Ru(10-11)", "note": "None up to 923 K in rev-vdW-DF2, r²SCAN+rVV10 and optB88-vdW. Perhaps lower in RPBE. In optB88-vdW it may lie at a temperature above 673 K whose equations couldn't be integrated. With shared crowding, 423 K. How much of it would form wasn't calculated. As the precursor lands, a ligand already lets go of much of its hold on the metal, so its binding includes that, and its first barriers aren't those of the whole molecule. Whether a search finds such a form is partly chance, and can make similar precursors' binding differ by over 2 eV. The precursor's carbon has no sink in the model's main runs, so any that stays shuts the face, and limits the growth by assumption. A lack of deposition by the precursor alone, or a window's upper end, is therefore no sign that it's stable. In the other limit, if its carbon can also become graphite with no barrier, which may be too easy, the precursor alone first goes on depositing at 75 °C in rev-vdW-DF2. Only bare C atoms and chains become graphite, so any other fragments can jam the face, and delay that by over 100 K."}, {"member": "Ru(10-15)", "note": "None up to 923 K in rev-vdW-DF2, r²SCAN+rVV10 and optB88-vdW. How much of it would form wasn't calculated. In the model all sites are alike, and each fragment and top has the best place that was found, so on this face every site can act as the step's edge, and the terraces have no paths of their own. As the precursor lands, a ligand already lets go of much of its hold on the metal, so its binding includes that, and its first barriers aren't those of the whole molecule. Whether a search finds such a form is partly chance, and can make similar precursors' binding differ by over 2 eV. The precursor's carbon has no sink in the model's main runs, so any that stays shuts the face, and limits the growth by assumption. A lack of deposition by the precursor alone, or a window's upper end, is therefore no sign that it's stable. In the other limit, if its carbon can also become graphite with no barrier, which may be too easy, the precursor alone first goes on depositing at 50 °C in rev-vdW-DF2. Only bare C atoms and chains become graphite, so any other fragments can jam the face, and delay that by over 100 K."}]}, {"quantity": "the lowest temperature at which the precursor by itself goes on depositing its metal, or a carbide, nitride, oxide or phosphide of it, in K", "methods_and_checks": ["Our own mean-field simulations of thermal ALD on one face of the film, every 25 °C from 50 to 650 °C, with rate constants from plane-wave DFT: rev-vdW-DF2's structures and vibrations, and each functional's single points. Doses are 10 Pa of the precursor for 2 s and 100 Pa of each co-reactant for 10 s. optB88-vdW is close kin to rev-vdW-DF2, and RPBE has no dispersion, which can give a molecule a false barrier to landing. The model has only the film's own surface and buries free carbon only where a quantity says so, so it can miss the decomposition that ends a real window. It assumes that by-products never return, so that an uphill cycle can run, that a dose of Si or B limits itself, and that just one layer of a compound film can react in a cycle, and mixes freely. It also assumes that H and a co-reactant's own species don't crowd the precursor's, though in DFT's layers they do. Many windows rest on that, so a note gives rev-vdW-DF2's value with shared crowding where it differs. Each cycle has its own list of steps, whose choice can change a carbon-bearing precursor's growth hundreds of times, and decide whether there is any. A full layer can jam, since a step's products need their whole size in it, which can give a false lack of growth. Growth can be very sensitive to those sizes: making one residue 7% smaller cut one cycle's a hundredfold, and giving fragments that differ only in H their own sizes, in place of one, moved some onsets by over 200 K, in several functionals alike. Growth counts as the film's where it's near its composition, the precursor doesn't go on depositing with its residues, and no one foreign solid stays favoured, with over one atom a nm² of its foreign elements on the face, through all the doses (in unlimited growth, the precursor's) of the last cycle, or of most of the last ones where they swing. One usually is after some dose, so a real film may be impure. Growth doesn't count as self-limited where a longer dose of the precursor, or of a co-reactant with Al or Zn, was found to raise the deposit steeply, to several layers. All four functionals put every checked deposition from a halide, a carbonyl or RuO4 too far uphill, by about half of its enthalpy's mean size, so a lack of growth, or etching, may be false even where they agree. This model missed our pass mark against published processes (70% of each outcome right, and temperatures within 50 K, better than guessing their median and 75% in order). So did an earlier version, whose cases guided its changes. It ran at its own doses, on flat faces, and is fitted to no case, but wasn't built blind to any. Growth counted, self-limited or not, at any temperature that the paper tried, unless one foreign solid stayed favoured. The figures are rev-vdW-DF2's. Its new cases are too few for a pass. Of 6 processes that grew the metal, it grew it in 3, but all of those are just old cases with one more dose. In 6 that grew an oxide or a nitride, it grew no metal, but nothing else either. For 7 precursors, its temperatures of decomposition were a mean 219 K from the published ones (42% of the absolute temperature; +162 K with its sign), or 120 K (23%; +40 K) if their carbon can become graphite, against 85 K for guessing their median. Many of the published ones are only upper bounds, and one is disputed. On the old cases, which are no test of the changes, it grew the metal in 19 of the 24 that did (RPBE in 4, and rev-vdW-DF2 in 2 if every adsorbate crowds every other), and wrongly in 3 of the 11 that didn't. It was off by 78 K (16%; +58 K) in 18 lowest reported temperatures of growth, against 47 K for guessing, and by 267 K (50%; +255 K) in 8 of decomposition, or 126 K (24%; +37 K) with graphite, against 86 K. Temperatures outside 50 to 650 °C count as those ends, and without graphite 9 of the 15 precursors didn't decompose below 650 °C. Most of the processes that grew the metal burn the ligands of Ru, Rh or Ir, and none confirms the model's growth from a chloride, or of a silicide or an aluminide. The model also missed our pass mark on published processes for Co, Cu, Ni, Pt, W and four nitrides, with no silicide or aluminide among them. They were listed beforehand, but the model was then changed after runs on closely related cycles, and a few weren't calculated. In rev-vdW-DF2 it grew the metal in 13 of 15 that did (7 if every adsorbate crowds every other, and 4 in RPBE), though two of those were only a Cu precursor's own decomposition. The count stayed at 13 until more of nitrogen's steps were added, which made it 14, but that came after these results had been seen, so the gain is no test. It grew the metal in just 2 of 12 more that had been set aside as poorer tests. It grew a conducting nitride in 2 of 10 that did, and only from 450 °C. Of 28 that gave an oxide, another nitride or nothing, it wrongly grew the conductor in 11 (4 with that crowding), and nothing in 14. With O₂ or O₃ as the only co-reactant, all 12 processes of Co, Cu, Ni and W really gave oxides, but it gave the metal in 7. It was off by a mean 122 K (23% of the absolute temperature; +89 K with its sign) in 11 lowest reported temperatures of growth, most of all on the nitrides, against 79 K for guessing their median. In 11 temperatures of decomposition, many only bounds and none on Cu or Ni, it was off by 264 K (51%; +264 K), or 135 K (26%; +84 K) with graphite, against 66 K. Those figures count as 650 °C the 2 that didn't grow below that, and the 7 that didn't decompose (1 with graphite)."], "members": [{"member": "Ru(0001)", "note": "The precursor's carbon has no sink in the model's main runs, so any that stays shuts the face, and limits the growth by assumption. A lack of deposition by the precursor alone, or a window's upper end, is therefore no sign that it's stable. In the other limit, if its carbon can also become graphite with no barrier, which may be too easy, the precursor alone first goes on depositing at 100 °C in rev-vdW-DF2. Only bare C atoms and chains become graphite, so any other fragments can jam the face, and delay that by over 100 K.", "optB88-vdW": 348.0}, {"member": "Ru(10-11)", "note": "Perhaps lower in RPBE. As the precursor lands, a ligand already lets go of much of its hold on the metal, so its binding includes that, and its first barriers aren't those of the whole molecule. Whether a search finds such a form is partly chance, and can make similar precursors' binding differ by over 2 eV. The precursor's carbon has no sink in the model's main runs, so any that stays shuts the face, and limits the growth by assumption. A lack of deposition by the precursor alone, or a window's upper end, is therefore no sign that it's stable. In the other limit, if its carbon can also become graphite with no barrier, which may be too easy, the precursor alone first goes on depositing at 75 °C in rev-vdW-DF2. Only bare C atoms and chains become graphite, so any other fragments can jam the face, and delay that by over 100 K.", "rev-vdW-DF2": 348.0, "optB88-vdW": 348.0}, {"member": "Ru(10-15)", "note": "Perhaps lower in rev-vdW-DF2, optB88-vdW and RPBE. In the model all sites are alike, and each fragment and top has the best place that was found, so on this face every site can act as the step's edge, and the terraces have no paths of their own. As the precursor lands, a ligand already lets go of much of its hold on the metal, so its binding includes that, and its first barriers aren't those of the whole molecule. Whether a search finds such a form is partly chance, and can make similar precursors' binding differ by over 2 eV. The precursor's carbon has no sink in the model's main runs, so any that stays shuts the face, and limits the growth by assumption. A lack of deposition by the precursor alone, or a window's upper end, is therefore no sign that it's stable. In the other limit, if its carbon can also become graphite with no barrier, which may be too easy, the precursor alone first goes on depositing at 50 °C in rev-vdW-DF2. Only bare C atoms and chains become graphite, so any other fragments can jam the face, and delay that by over 100 K.", "r²SCAN+rVV10": 348.0}]}, {"quantity": "the lowest temperature at which one dose of the precursor by itself leaves a C atom a nm² in broken ligands, in K", "methods_and_checks": ["Our own mean-field simulations of thermal ALD on one face of the film, every 25 °C from 50 to 650 °C, with rate constants from plane-wave DFT: rev-vdW-DF2's structures and vibrations, and each functional's single points. Doses are 10 Pa of the precursor for 2 s and 100 Pa of each co-reactant for 10 s. optB88-vdW is close kin to rev-vdW-DF2, and RPBE has no dispersion, which can give a molecule a false barrier to landing. The model has only the film's own surface and buries free carbon only where a quantity says so, so it can miss the decomposition that ends a real window. It assumes that by-products never return, so that an uphill cycle can run, that a dose of Si or B limits itself, and that just one layer of a compound film can react in a cycle, and mixes freely. It also assumes that H and a co-reactant's own species don't crowd the precursor's, though in DFT's layers they do. Many windows rest on that, so a note gives rev-vdW-DF2's value with shared crowding where it differs. Each cycle has its own list of steps, whose choice can change a carbon-bearing precursor's growth hundreds of times, and decide whether there is any. A full layer can jam, since a step's products need their whole size in it, which can give a false lack of growth. Growth can be very sensitive to those sizes: making one residue 7% smaller cut one cycle's a hundredfold, and giving fragments that differ only in H their own sizes, in place of one, moved some onsets by over 200 K, in several functionals alike. Growth counts as the film's where it's near its composition, the precursor doesn't go on depositing with its residues, and no one foreign solid stays favoured, with over one atom a nm² of its foreign elements on the face, through all the doses (in unlimited growth, the precursor's) of the last cycle, or of most of the last ones where they swing. One usually is after some dose, so a real film may be impure. Growth doesn't count as self-limited where a longer dose of the precursor, or of a co-reactant with Al or Zn, was found to raise the deposit steeply, to several layers. All four functionals put every checked deposition from a halide, a carbonyl or RuO4 too far uphill, by about half of its enthalpy's mean size, so a lack of growth, or etching, may be false even where they agree. This model missed our pass mark against published processes (70% of each outcome right, and temperatures within 50 K, better than guessing their median and 75% in order). So did an earlier version, whose cases guided its changes. It ran at its own doses, on flat faces, and is fitted to no case, but wasn't built blind to any. Growth counted, self-limited or not, at any temperature that the paper tried, unless one foreign solid stayed favoured. The figures are rev-vdW-DF2's. Its new cases are too few for a pass. Of 6 processes that grew the metal, it grew it in 3, but all of those are just old cases with one more dose. In 6 that grew an oxide or a nitride, it grew no metal, but nothing else either. For 7 precursors, its temperatures of decomposition were a mean 219 K from the published ones (42% of the absolute temperature; +162 K with its sign), or 120 K (23%; +40 K) if their carbon can become graphite, against 85 K for guessing their median. Many of the published ones are only upper bounds, and one is disputed. On the old cases, which are no test of the changes, it grew the metal in 19 of the 24 that did (RPBE in 4, and rev-vdW-DF2 in 2 if every adsorbate crowds every other), and wrongly in 3 of the 11 that didn't. It was off by 78 K (16%; +58 K) in 18 lowest reported temperatures of growth, against 47 K for guessing, and by 267 K (50%; +255 K) in 8 of decomposition, or 126 K (24%; +37 K) with graphite, against 86 K. Temperatures outside 50 to 650 °C count as those ends, and without graphite 9 of the 15 precursors didn't decompose below 650 °C. Most of the processes that grew the metal burn the ligands of Ru, Rh or Ir, and none confirms the model's growth from a chloride, or of a silicide or an aluminide. The model also missed our pass mark on published processes for Co, Cu, Ni, Pt, W and four nitrides, with no silicide or aluminide among them. They were listed beforehand, but the model was then changed after runs on closely related cycles, and a few weren't calculated. In rev-vdW-DF2 it grew the metal in 13 of 15 that did (7 if every adsorbate crowds every other, and 4 in RPBE), though two of those were only a Cu precursor's own decomposition. The count stayed at 13 until more of nitrogen's steps were added, which made it 14, but that came after these results had been seen, so the gain is no test. It grew the metal in just 2 of 12 more that had been set aside as poorer tests. It grew a conducting nitride in 2 of 10 that did, and only from 450 °C. Of 28 that gave an oxide, another nitride or nothing, it wrongly grew the conductor in 11 (4 with that crowding), and nothing in 14. With O₂ or O₃ as the only co-reactant, all 12 processes of Co, Cu, Ni and W really gave oxides, but it gave the metal in 7. It was off by a mean 122 K (23% of the absolute temperature; +89 K with its sign) in 11 lowest reported temperatures of growth, most of all on the nitrides, against 79 K for guessing their median. In 11 temperatures of decomposition, many only bounds and none on Cu or Ni, it was off by 264 K (51%; +264 K), or 135 K (26%; +84 K) with graphite, against 66 K. Those figures count as 650 °C the 2 that didn't grow below that, and the 7 that didn't decompose (1 with graphite)."], "members": [{"member": "Ru(0001)", "note": "With shared crowding, 623 K. The precursor's carbon has no sink in the model's main runs, so any that stays shuts the face, and limits the growth by assumption. A lack of deposition by the precursor alone, or a window's upper end, is therefore no sign that it's stable. In the other limit, if its carbon can also become graphite with no barrier, which may be too easy, the precursor alone first goes on depositing at 100 °C in rev-vdW-DF2. Only bare C atoms and chains become graphite, so any other fragments can jam the face, and delay that by over 100 K.", "rev-vdW-DF2": 598.0, "r²SCAN+rVV10": 623.0, "optB88-vdW": 573.0}, {"member": "Ru(10-11)", "note": "As the precursor lands, a ligand already lets go of much of its hold on the metal, so its binding includes that, and its first barriers aren't those of the whole molecule. Whether a search finds such a form is partly chance, and can make similar precursors' binding differ by over 2 eV. The precursor's carbon has no sink in the model's main runs, so any that stays shuts the face, and limits the growth by assumption. A lack of deposition by the precursor alone, or a window's upper end, is therefore no sign that it's stable. In the other limit, if its carbon can also become graphite with no barrier, which may be too easy, the precursor alone first goes on depositing at 75 °C in rev-vdW-DF2. Only bare C atoms and chains become graphite, so any other fragments can jam the face, and delay that by over 100 K.", "rev-vdW-DF2": 598.0, "r²SCAN+rVV10": 623.0, "optB88-vdW": 623.0, "RPBE": 548.0}, {"member": "Ru(10-15)", "note": "In the model all sites are alike, and each fragment and top has the best place that was found, so on this face every site can act as the step's edge, and the terraces have no paths of their own. As the precursor lands, a ligand already lets go of much of its hold on the metal, so its binding includes that, and its first barriers aren't those of the whole molecule. Whether a search finds such a form is partly chance, and can make similar precursors' binding differ by over 2 eV. The precursor's carbon has no sink in the model's main runs, so any that stays shuts the face, and limits the growth by assumption. A lack of deposition by the precursor alone, or a window's upper end, is therefore no sign that it's stable. In the other limit, if its carbon can also become graphite with no barrier, which may be too easy, the precursor alone first goes on depositing at 50 °C in rev-vdW-DF2. Only bare C atoms and chains become graphite, so any other fragments can jam the face, and delay that by over 100 K.", "rev-vdW-DF2": 348.0}]}, {"quantity": "the lowest temperature at which the precursor by itself goes on depositing if its carbon can also become graphite with no barrier, in K", "methods_and_checks": ["Our own mean-field simulations of thermal ALD on one face of the film, every 25 °C from 50 to 650 °C, with rate constants from plane-wave DFT: rev-vdW-DF2's structures and vibrations, and each functional's single points. Doses are 10 Pa of the precursor for 2 s and 100 Pa of each co-reactant for 10 s. optB88-vdW is close kin to rev-vdW-DF2, and RPBE has no dispersion, which can give a molecule a false barrier to landing. The model has only the film's own surface and buries free carbon only where a quantity says so, so it can miss the decomposition that ends a real window. It assumes that by-products never return, so that an uphill cycle can run, that a dose of Si or B limits itself, and that just one layer of a compound film can react in a cycle, and mixes freely. It also assumes that H and a co-reactant's own species don't crowd the precursor's, though in DFT's layers they do. Many windows rest on that, so a note gives rev-vdW-DF2's value with shared crowding where it differs. Each cycle has its own list of steps, whose choice can change a carbon-bearing precursor's growth hundreds of times, and decide whether there is any. A full layer can jam, since a step's products need their whole size in it, which can give a false lack of growth. Growth can be very sensitive to those sizes: making one residue 7% smaller cut one cycle's a hundredfold, and giving fragments that differ only in H their own sizes, in place of one, moved some onsets by over 200 K, in several functionals alike. Growth counts as the film's where it's near its composition, the precursor doesn't go on depositing with its residues, and no one foreign solid stays favoured, with over one atom a nm² of its foreign elements on the face, through all the doses (in unlimited growth, the precursor's) of the last cycle, or of most of the last ones where they swing. One usually is after some dose, so a real film may be impure. Growth doesn't count as self-limited where a longer dose of the precursor, or of a co-reactant with Al or Zn, was found to raise the deposit steeply, to several layers. All four functionals put every checked deposition from a halide, a carbonyl or RuO4 too far uphill, by about half of its enthalpy's mean size, so a lack of growth, or etching, may be false even where they agree. This model missed our pass mark against published processes (70% of each outcome right, and temperatures within 50 K, better than guessing their median and 75% in order). So did an earlier version, whose cases guided its changes. It ran at its own doses, on flat faces, and is fitted to no case, but wasn't built blind to any. Growth counted, self-limited or not, at any temperature that the paper tried, unless one foreign solid stayed favoured. The figures are rev-vdW-DF2's. Its new cases are too few for a pass. Of 6 processes that grew the metal, it grew it in 3, but all of those are just old cases with one more dose. In 6 that grew an oxide or a nitride, it grew no metal, but nothing else either. For 7 precursors, its temperatures of decomposition were a mean 219 K from the published ones (42% of the absolute temperature; +162 K with its sign), or 120 K (23%; +40 K) if their carbon can become graphite, against 85 K for guessing their median. Many of the published ones are only upper bounds, and one is disputed. On the old cases, which are no test of the changes, it grew the metal in 19 of the 24 that did (RPBE in 4, and rev-vdW-DF2 in 2 if every adsorbate crowds every other), and wrongly in 3 of the 11 that didn't. It was off by 78 K (16%; +58 K) in 18 lowest reported temperatures of growth, against 47 K for guessing, and by 267 K (50%; +255 K) in 8 of decomposition, or 126 K (24%; +37 K) with graphite, against 86 K. Temperatures outside 50 to 650 °C count as those ends, and without graphite 9 of the 15 precursors didn't decompose below 650 °C. Most of the processes that grew the metal burn the ligands of Ru, Rh or Ir, and none confirms the model's growth from a chloride, or of a silicide or an aluminide. The model also missed our pass mark on published processes for Co, Cu, Ni, Pt, W and four nitrides, with no silicide or aluminide among them. They were listed beforehand, but the model was then changed after runs on closely related cycles, and a few weren't calculated. In rev-vdW-DF2 it grew the metal in 13 of 15 that did (7 if every adsorbate crowds every other, and 4 in RPBE), though two of those were only a Cu precursor's own decomposition. The count stayed at 13 until more of nitrogen's steps were added, which made it 14, but that came after these results had been seen, so the gain is no test. It grew the metal in just 2 of 12 more that had been set aside as poorer tests. It grew a conducting nitride in 2 of 10 that did, and only from 450 °C. Of 28 that gave an oxide, another nitride or nothing, it wrongly grew the conductor in 11 (4 with that crowding), and nothing in 14. With O₂ or O₃ as the only co-reactant, all 12 processes of Co, Cu, Ni and W really gave oxides, but it gave the metal in 7. It was off by a mean 122 K (23% of the absolute temperature; +89 K with its sign) in 11 lowest reported temperatures of growth, most of all on the nitrides, against 79 K for guessing their median. In 11 temperatures of decomposition, many only bounds and none on Cu or Ni, it was off by 264 K (51%; +264 K), or 135 K (26%; +84 K) with graphite, against 66 K. Those figures count as 650 °C the 2 that didn't grow below that, and the 7 that didn't decompose (1 with graphite)."], "members": [{"member": "Ru(0001)", "note": "The precursor's carbon has no sink in the model's main runs, so any that stays shuts the face, and limits the growth by assumption. A lack of deposition by the precursor alone, or a window's upper end, is therefore no sign that it's stable. In the other limit, if its carbon can also become graphite with no barrier, which may be too easy, the precursor alone first goes on depositing at 100 °C in rev-vdW-DF2. Only bare C atoms and chains become graphite, so any other fragments can jam the face, and delay that by over 100 K.", "optB88-vdW": 348.0}, {"member": "Ru(10-11)", "note": "Perhaps lower in RPBE. As the precursor lands, a ligand already lets go of much of its hold on the metal, so its binding includes that, and its first barriers aren't those of the whole molecule. Whether a search finds such a form is partly chance, and can make similar precursors' binding differ by over 2 eV. The precursor's carbon has no sink in the model's main runs, so any that stays shuts the face, and limits the growth by assumption. A lack of deposition by the precursor alone, or a window's upper end, is therefore no sign that it's stable. In the other limit, if its carbon can also become graphite with no barrier, which may be too easy, the precursor alone first goes on depositing at 75 °C in rev-vdW-DF2. Only bare C atoms and chains become graphite, so any other fragments can jam the face, and delay that by over 100 K.", "rev-vdW-DF2": 348.0, "optB88-vdW": 348.0}, {"member": "Ru(10-15)", "note": "Perhaps lower in rev-vdW-DF2, optB88-vdW and RPBE. In the model all sites are alike, and each fragment and top has the best place that was found, so on this face every site can act as the step's edge, and the terraces have no paths of their own. As the precursor lands, a ligand already lets go of much of its hold on the metal, so its binding includes that, and its first barriers aren't those of the whole molecule. Whether a search finds such a form is partly chance, and can make similar precursors' binding differ by over 2 eV. The precursor's carbon has no sink in the model's main runs, so any that stays shuts the face, and limits the growth by assumption. A lack of deposition by the precursor alone, or a window's upper end, is therefore no sign that it's stable. In the other limit, if its carbon can also become graphite with no barrier, which may be too easy, the precursor alone first goes on depositing at 50 °C in rev-vdW-DF2. Only bare C atoms and chains become graphite, so any other fragments can jam the face, and delay that by over 100 K.", "r²SCAN+rVV10": 348.0}]}, {"quantity": "the width of the film's window of self-limited growth up to 400 °C, in K (25 for each temperature in it)", "methods_and_checks": ["Our own mean-field simulations of thermal ALD on one face of the film, every 25 °C from 50 to 650 °C, with rate constants from plane-wave DFT: rev-vdW-DF2's structures and vibrations, and each functional's single points. Doses are 10 Pa of the precursor for 2 s and 100 Pa of each co-reactant for 10 s. optB88-vdW is close kin to rev-vdW-DF2, and RPBE has no dispersion, which can give a molecule a false barrier to landing. The model has only the film's own surface and buries free carbon only where a quantity says so, so it can miss the decomposition that ends a real window. It assumes that by-products never return, so that an uphill cycle can run, that a dose of Si or B limits itself, and that just one layer of a compound film can react in a cycle, and mixes freely. It also assumes that H and a co-reactant's own species don't crowd the precursor's, though in DFT's layers they do. Many windows rest on that, so a note gives rev-vdW-DF2's value with shared crowding where it differs. Each cycle has its own list of steps, whose choice can change a carbon-bearing precursor's growth hundreds of times, and decide whether there is any. A full layer can jam, since a step's products need their whole size in it, which can give a false lack of growth. Growth can be very sensitive to those sizes: making one residue 7% smaller cut one cycle's a hundredfold, and giving fragments that differ only in H their own sizes, in place of one, moved some onsets by over 200 K, in several functionals alike. Growth counts as the film's where it's near its composition, the precursor doesn't go on depositing with its residues, and no one foreign solid stays favoured, with over one atom a nm² of its foreign elements on the face, through all the doses (in unlimited growth, the precursor's) of the last cycle, or of most of the last ones where they swing. One usually is after some dose, so a real film may be impure. Growth doesn't count as self-limited where a longer dose of the precursor, or of a co-reactant with Al or Zn, was found to raise the deposit steeply, to several layers. All four functionals put every checked deposition from a halide, a carbonyl or RuO4 too far uphill, by about half of its enthalpy's mean size, so a lack of growth, or etching, may be false even where they agree. This model missed our pass mark against published processes (70% of each outcome right, and temperatures within 50 K, better than guessing their median and 75% in order). So did an earlier version, whose cases guided its changes. It ran at its own doses, on flat faces, and is fitted to no case, but wasn't built blind to any. Growth counted, self-limited or not, at any temperature that the paper tried, unless one foreign solid stayed favoured. The figures are rev-vdW-DF2's. Its new cases are too few for a pass. Of 6 processes that grew the metal, it grew it in 3, but all of those are just old cases with one more dose. In 6 that grew an oxide or a nitride, it grew no metal, but nothing else either. For 7 precursors, its temperatures of decomposition were a mean 219 K from the published ones (42% of the absolute temperature; +162 K with its sign), or 120 K (23%; +40 K) if their carbon can become graphite, against 85 K for guessing their median. Many of the published ones are only upper bounds, and one is disputed. On the old cases, which are no test of the changes, it grew the metal in 19 of the 24 that did (RPBE in 4, and rev-vdW-DF2 in 2 if every adsorbate crowds every other), and wrongly in 3 of the 11 that didn't. It was off by 78 K (16%; +58 K) in 18 lowest reported temperatures of growth, against 47 K for guessing, and by 267 K (50%; +255 K) in 8 of decomposition, or 126 K (24%; +37 K) with graphite, against 86 K. Temperatures outside 50 to 650 °C count as those ends, and without graphite 9 of the 15 precursors didn't decompose below 650 °C. Most of the processes that grew the metal burn the ligands of Ru, Rh or Ir, and none confirms the model's growth from a chloride, or of a silicide or an aluminide. The model also missed our pass mark on published processes for Co, Cu, Ni, Pt, W and four nitrides, with no silicide or aluminide among them. They were listed beforehand, but the model was then changed after runs on closely related cycles, and a few weren't calculated. In rev-vdW-DF2 it grew the metal in 13 of 15 that did (7 if every adsorbate crowds every other, and 4 in RPBE), though two of those were only a Cu precursor's own decomposition. The count stayed at 13 until more of nitrogen's steps were added, which made it 14, but that came after these results had been seen, so the gain is no test. It grew the metal in just 2 of 12 more that had been set aside as poorer tests. It grew a conducting nitride in 2 of 10 that did, and only from 450 °C. Of 28 that gave an oxide, another nitride or nothing, it wrongly grew the conductor in 11 (4 with that crowding), and nothing in 14. With O₂ or O₃ as the only co-reactant, all 12 processes of Co, Cu, Ni and W really gave oxides, but it gave the metal in 7. It was off by a mean 122 K (23% of the absolute temperature; +89 K with its sign) in 11 lowest reported temperatures of growth, most of all on the nitrides, against 79 K for guessing their median. In 11 temperatures of decomposition, many only bounds and none on Cu or Ni, it was off by 264 K (51%; +264 K), or 135 K (26%; +84 K) with graphite, against 66 K. Those figures count as 650 °C the 2 that didn't grow below that, and the 7 that didn't decompose (1 with graphite)."], "members": [{"member": "Ru(0001)", "note": "The precursor's carbon has no sink in the model's main runs, so any that stays shuts the face, and limits the growth by assumption. A lack of deposition by the precursor alone, or a window's upper end, is therefore no sign that it's stable. In the other limit, if its carbon can also become graphite with no barrier, which may be too easy, the precursor alone first goes on depositing at 100 °C in rev-vdW-DF2. Only bare C atoms and chains become graphite, so any other fragments can jam the face, and delay that by over 100 K.", "rev-vdW-DF2": 0.0, "r²SCAN+rVV10": 0.0, "optB88-vdW": 0.0}, {"member": "Ru(10-11)", "note": "As the precursor lands, a ligand already lets go of much of its hold on the metal, so its binding includes that, and its first barriers aren't those of the whole molecule. Whether a search finds such a form is partly chance, and can make similar precursors' binding differ by over 2 eV. The precursor's carbon has no sink in the model's main runs, so any that stays shuts the face, and limits the growth by assumption. A lack of deposition by the precursor alone, or a window's upper end, is therefore no sign that it's stable. In the other limit, if its carbon can also become graphite with no barrier, which may be too easy, the precursor alone first goes on depositing at 75 °C in rev-vdW-DF2. Only bare C atoms and chains become graphite, so any other fragments can jam the face, and delay that by over 100 K.", "rev-vdW-DF2": 0.0, "r²SCAN+rVV10": 0.0, "optB88-vdW": 0.0}, {"member": "Ru(10-15)", "note": "In the model all sites are alike, and each fragment and top has the best place that was found, so on this face every site can act as the step's edge, and the terraces have no paths of their own. As the precursor lands, a ligand already lets go of much of its hold on the metal, so its binding includes that, and its first barriers aren't those of the whole molecule. Whether a search finds such a form is partly chance, and can make similar precursors' binding differ by over 2 eV. The precursor's carbon has no sink in the model's main runs, so any that stays shuts the face, and limits the growth by assumption. A lack of deposition by the precursor alone, or a window's upper end, is therefore no sign that it's stable. In the other limit, if its carbon can also become graphite with no barrier, which may be too easy, the precursor alone first goes on depositing at 50 °C in rev-vdW-DF2. Only bare C atoms and chains become graphite, so any other fragments can jam the face, and delay that by over 100 K.", "rev-vdW-DF2": 0.0, "r²SCAN+rVV10": 0.0, "optB88-vdW": 0.0}]}]}